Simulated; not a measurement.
{"formula": "Cs2La2Ti3O10", "space_group": "Fmm2", "property": "effective masses", "method": {"name": "r²SCAN without spin–orbit coupling or phonons, as the bare bands' conductivity masses, averaged over each edge's carriers at 300 K", "program": "The DFT code and BoltzTraP2 26.3.1", "known_error": "In our tests against HSE06 with spin–orbit coupling, r²SCAN's mean masses were 8% off for the electrons of 12 semiconductors and 13% off for the holes of nine, which were mostly too light."}, "notes": ["A carrier's mass is the harmonic mean over directions.", "The distance to the next band is the least at one k-point, among the states within 0.1 eV of the edge.", "Values are capped at 50 mₑ. A heavier mass is only rough, and the interpolation's noise can make it far too light.", "Coordinates of k are in the reciprocal axes of the conventional cell.", "The remaining notes are on the crystal's structure and ground state.", "The gap in r²SCAN is typically 20 to 30% too narrow, by our tests."], "structure": {"cell": {"a": 5.544, "b": 32.296, "c": 5.546}, "sites": [["Cs", "8c", 0, 0.2044, 0], ["La", "8c", 0, 0.0656, 0.005], ["Ti", "4a", 0, 0, 0.5032], ["Ti", "8c", 0, 0.1275, 0.5011], ["O", "8c", 0, 0.0589, 0.4941], ["O", "8c", 0, 0.1815, 0.4997], ["O", "8d", 0.2479, 0, 0.2423], ["O", "16e", 0.2495, 0.1159, 0.7496]], "relaxed_in": "r²SCAN", "starting_structure": "a guess, made by putting other elements into another crystal's structure, and relaxing or resizing it with learned potentials"}, "values": {"electron_mass_mₑ": 0.79, "electron_masses_by_direction_mₑ": {"along c": 0.51, "along a": 0.54, "along b": "over 50"}, "electron_density_of_states_mass_mₑ": 1.2, "effective_density_of_conduction_states_at_300_K_per_cm3": 3.4e+19, "conduction_bottom_at": "Γ", "distance_to_the_next_conduction_band_eV": 0.27, "hole_mass_mₑ": 2.9, "hole_masses_by_direction_mₑ": {"along c": 1.8, "along a": 2.0, "along b": "over 50"}, "hole_density_of_states_mass_mₑ": 6.0, "effective_density_of_valence_states_at_300_K_per_cm3": 3.7e+20, "valence_top_at": "zone-boundary point k = (1, 0, 0)", "distance_to_the_next_valence_band_eV": 0.0}, "ground_state": {"method": "r²SCAN", "program": "dft", "energy_above_hull_meV_per_atom": 3, "magnetic_order": "none"}, "notes_on_the_results": {"notes": ["Electrons, whose edge lies at Γ: 0.51 mₑ along c, 0.54 along a and over 100000 along b, with a harmonic mean of 0.79. Their density-of-states mass, with all bands and valleys, is 1.24 mₑ. At the edge's own wavevector, the next band lies 0.29 eV higher. Among the states within 0.1 eV of the edge, that vertical distance falls to about 0.27 eV.", "Holes, whose edge lies at the zone-boundary point k = (1, 0, 0): 1.84 mₑ along c, 1.97 along a and 630 along b, with a harmonic mean of 2.85. Their density-of-states mass, with all bands and valleys, is 6.04 mₑ. At the edge's own wavevector, the next band lies 0.01 eV lower. Among the states within 0.1 eV of the edge, that vertical distance falls to zero.", "The remaining notes are on the crystal's structure and ground state.", "The crystal's structure is within 0.1 Å of space group I4/mmm."]}, "run_times": {"this_property": ["r²SCAN single point with band energies, 5 runs (17 atoms, 40 k-points): from 18 s (bands at 57 k-points) to 48 s (bands at 320 k-points) on 16 vCPUs (Intel Xeon), summing to 2.8 min.", "r²SCAN single point with band energies, 2 runs (17 atoms, 40 k-points): 15 s (bands at 6 k-points) and 18 s (bands at 1 k-point) on 4 vCPUs (Intel Xeon).", "BoltzTraP2, band interpolation and Boltzmann transport (17 atoms, 10 bands, 562 irreducible k-points): 15 s on 4 vCPUs (AMD EPYC).", "Together these used 48 vCPU-minutes."]}}